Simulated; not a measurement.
{"material": "Pm-3m ZrIr₃(100) on Fm-3m PbS(100)", "family": "metals on semiconductors and insulators", "design": {"substrate": "PbS", "film": "ZrIr3", "fit": 1}, "method": "One abrupt interface between two stoichiometric slabs in vacuum, at 0 K, with the film strained to the substrate. Indices are on the axes of each space group's standard setting. Each crystal was relaxed beforehand in r²SCAN+rVV10 in VASP. The learned potential PET-MAD ranked its faces and endings, and with D3 chose the arrangement, and but for magnetic metals and some other magnets set the film's thinning and inner displacements and each slab's far face, which DFT holds as they are. r²SCAN+rVV10 in our DFT code (PAW, 480 eV, dipole correction) relaxed up to 6 Å on each side of the interface, and the same atoms of each slab alone, for up to three pairs of endings. The values are those of the pair with the highest work of separation less the cost of its two cuts, which is the potential's less what the bare slabs gain in DFT. Band edges are those of the unstrained bulk crystals in HSE06, plus any spin–orbit shift, lined up by the atoms' potentials in each slab's middle, and followed to the interface along any field there. The spin–orbit shifts of PbS are HSE06's own, on that build. They're how far the whole zone's edges move, against the mean potential, when the coupling is turned on.", "check_against_measurements": {"summary": "The barriers were compared with published measurements on 249 pairs, whatever face was measured and with a pair's two barriers related by its measured gap, and were 0.45 eV off for electrons and 0.53 for holes (root mean square), with the largest misses on wide gaps. Their differences between two substrates under one metal beat predicting none, though for electrons only narrowly without the gaps of over 5 eV, but those between two metals on one substrate didn't: they were 0.44 eV off against 0.38, though 70% of those measured at 0.2 eV or more had the right sign. The works were compared with those of 62 pairs, mostly from liquid drops on ceramics or glass and then raised by 28% (the median by which the solid metals' calculated surface energies exceed their liquids' measured surface tensions), and were 0.76 J/m² too high on average, most of all on nitrides, SiC and diamond, and their differences were worse than predicting none (1.04 against 0.54 J/m²). The dipole is unchecked. Where two metals' barriers were calculated to differ by 0.65 eV or more, the measured difference was typically a third of that, so a ranking of metals is the calculation's, and may not hold in real contacts. The 25 electron barriers that were calculated at 0.6 eV or less, with 1.5 eV or more for holes, were 0.5 eV too low on average. About a fifth of the library was added after this comparison: most of its magnets, ordered alloys and semimetals, every crystal of over 24 atoms, and those with Pr, Nd or a noble gas. Eleven electron barriers with those metals, seven of them Cr's, were then 0.77 eV off, or 0.43 without Cr on BN, which was 2.2 eV too low. Three more were stopped unfinished.", "properties": {"electron barrier": {"bar": "missed, with an error in a change of substrate of 0.63 eV, against a bar of 0.40 and 1.31 for predicting no change", "least_change_taken_as_resolved": "0.65 eV"}, "hole barrier": {"bar": "missed, with an error in a change of substrate of 0.80 eV, against a bar of 0.40 and 1.71 for predicting no change", "least_change_taken_as_resolved": "0.8 eV"}}, "failed": {"a barrier's change between two metals on one substrate": "an error of 0.44 eV, against a bar of 0.40 and 0.38 for predicting no change", "work of separation": "an error in a change of 1.04 J/m², against a bar of 0.45 and 0.54 for predicting no change"}}, "known_limit": "Against measurements of liquid metals on crystals with a gap, this method's works of separation did worse than predicting no change. They are those of ideal, clean faces, and can be many times the measured ones, above all on diamond, SiC and nitrides. Our DFT code often warns that a k-mesh, which is shifted off Γ, lacks the crystal's symmetry. For 107 bulk crystals with that warning, the HSE06 gaps were within 0.1 eV of VASP's. Its effect on the slabs is untested.", "warnings": ["Nothing tests how far the two crystals would react in time, or whether this interface could be grown. Other faces, endings or oxygen contents can give very different values."], "caution": "Some of these results are doubtful; see the notes after them.", "substrate": {"formula": "PbS", "space_group": "Fm-3m", "lattice_lengths_A": [5.944, 5.944, 5.944], "face": "(100)", "cells_in_the_ending": 1, "outer_planes_before_relaxing": "PbS, PbS at 3.0 Å", "on_the_relaxed_bare_face": "each element's outermost atom lies at a depth of 0.0 Å for Pb and 0.0 Å for S", "hse06_gap_eV": 0.3, "r2scan_rvv10_gap_without_spin_orbit_coupling_eV": 0.59, "spin_orbit_coupling_included": true, "bare_ionisation_energy_eV": 4.4, "bare_electron_affinity_eV": 4.1}, "film": {"formula": "ZrIr3", "space_group": "Pm-3m", "lattice_lengths_A": [3.943, 3.943, 3.943], "face": "(100)", "cells_in_the_ending": 1, "outer_planes_before_relaxing": "ZrIr, Ir₂ at 2.0 Å", "on_the_relaxed_bare_face": "each element's outermost atom lies at a depth of 0.0 Å for Zr and 0.2 Å for Ir", "note": "The lattice lengths are the unstrained crystal's, and the bare levels the strained film's.", "bare_work_function_eV": 4.67}, "fit": "5 cells of ZrIr₃(100) on 4 of PbS(100), with [02-1] along [011], in 70.7 Å² and 124 atoms; the film is strained by −4.7% and −4.7% in the plane and +3.9% along its normal", "values": {"electron_barrier_eV": 0.11, "hole_barrier_eV": 0.2, "work_of_separation_J_per_m2": 2.11, "shortest_distance_across_A": 2.27, "interface_dipole_eV": 0.46}, "standard_errors": {"work_of_separation_J_per_m2": 0.04, "electron_barrier_eV": 0.23, "hole_barrier_eV": 0.23, "interface_dipole_eV": 0.4, "shortest_distance_across_A": 0.04}, "definitions": {"electron_barrier_eV": "The substrate's conduction edge less the Fermi level.", "hole_barrier_eV": "The Fermi level less the substrate's valence edge.", "work_of_separation_J_per_m2": "The energy to part the interface into two relaxed slabs, with the film still strained.", "shortest_distance_across_A": "The shortest distance between an atom of the substrate and one of the film.", "interface_dipole_eV": "How far joining raises the film's levels against the substrate's, from where a common vacuum level puts them.", "standard_errors": "Rough allowances for tied endings, a field in a slab, charge in r²SCAN's bands or a semimetal's gap on the k-mesh. They aren't statistical, and leave out the method's own error."}, "search": ["the learned potential PET-MAD, with D3's dispersion, relaxed 32 placings of 2 pairs of endings, and has a work of separation of 2.13 J/m² for this one", "PbS ends, before relaxing and in one cell of its face, in PbS, PbS at 3.0 Å", "ZrIr₃ ends, before relaxing and in one cell of its face, in ZrIr, Ir₂ at 2.0 Å"], "other_endings": null, "bonding": "shortest distance across 2.27 Å (Ir–S, the film's atom first); contacts within 1.17 times their covalent radii and 0.7 Å of both atoms' shortest: Ir–S 2.8 per nm² at 2.27–2.31 Å, Zr–S 8.5 per nm² at 2.57–2.87 Å, Ir–Pb 4.2 per nm² at 2.82–2.93 Å, Zr–Pb 4.2 per nm² at 3.11–3.46 Å", "structure": {"cell_A": [[8.407, 0.0, 0.0], [0.0, 8.407, 0.0], [0.0, 0.0, 48.0]], "symbols": "Pb S Pb S Pb S Pb S Pb S Pb S Pb S Pb S Pb S Pb S Pb S Pb S Pb S Pb S Pb S Pb S Pb S Pb S Pb S Pb S Pb S Pb S Pb S Pb S Pb S Pb S Pb S Pb S Pb S Pb S Pb S Pb S Ir Ir Zr Ir Ir Ir Zr Ir Ir Ir Zr Ir Ir Ir Zr Ir Ir Ir Zr Ir Ir Ir Zr Ir Ir Ir Zr Ir Ir Ir Zr Ir Ir Ir Zr Ir Ir Ir Zr Ir Ir Ir Zr Ir Ir Ir Zr Ir Ir Ir Zr Ir Ir Ir Zr Ir Ir Ir Zr Ir", "substrate_atoms": 64, "positions_from_the_learned_potential_A": [[2.11, 2.1, 7.11], [0.01, 0.01, 7.16], [0.0, 8.4, 9.94], [2.11, 2.1, 9.89], [2.1, 2.1, 13.04], [0.0, 0.0, 13.04], [0.0, 0.0, 16.02], [2.1, 2.1, 16.02], [2.1, 2.1, 18.99], [0.0, 0.0, 18.99], [0.0, 0.0, 21.96], [2.1, 2.1, 21.96], [2.17, 2.01, 24.81], [8.39, 0.04, 24.81], [2.24, 7.65, 28.07], [3.39, 1.8, 27.76], [2.11, 6.31, 7.11], [0.01, 4.21, 7.16], [0.0, 4.2, 9.94], [2.11, 6.3, 9.89], [2.1, 6.3, 13.04], [0.0, 4.2, 13.04], [0.0, 4.2, 16.02], [2.1, 6.3, 16.02], [2.1, 6.3, 18.99], [0.0, 4.2, 18.99], [0.0, 4.2, 21.96], [2.1, 6.3, 21.96], [2.16, 6.35, 24.83], [8.34, 4.19, 24.88], [1.67, 3.93, 27.83], [4.82, 6.63, 27.74], [6.31, 2.1, 7.11], [4.21, 0.01, 7.16], [4.21, 8.4, 9.94], [6.31, 2.1, 9.89], [6.3, 2.1, 13.04], [4.2, 0.0, 13.04], [4.2, 0.0, 16.02], [6.3, 2.1, 16.02], [6.3, 2.1, 18.99], [4.2, 0.0, 18.99], [4.2, 0.0, 21.96], [6.3, 2.1, 21.96], [6.39, 2.11, 24.87], [4.14, 8.38, 24.7], [6.01, 0.66, 28.02], [8.3, 2.17, 28.79], [6.31, 6.31, 7.11], [4.21, 4.21, 7.16], [4.21, 4.2, 9.94], [6.31, 6.3, 9.89], [6.3, 6.3, 13.04], [4.2, 4.2, 13.04], [4.2, 4.2, 16.02], [6.3, 6.3, 16.02], [6.3, 6.3, 18.99], [4.2, 4.2, 18.99], [4.2, 4.2, 21.96], [6.3, 6.3, 21.96], [6.31, 6.27, 24.92], [4.16, 4.25, 24.79], [5.25, 4.04, 28.1], [8.18, 6.22, 28.75], [4.19, 0.06, 40.88], [1.67, 0.9, 40.89], [3.35, 1.74, 38.88], [2.51, 7.63, 38.91], [4.19, 0.06, 36.86], [1.67, 0.9, 36.86], [3.35, 1.74, 34.83], [2.5, 7.63, 34.81], [4.2, 0.06, 32.8], [1.68, 0.93, 32.77], [3.41, 1.78, 30.37], [2.54, 7.71, 30.83], [5.87, 5.1, 40.88], [3.35, 5.94, 40.89], [5.03, 6.79, 38.88], [4.19, 4.26, 38.91], [5.87, 5.1, 36.86], [3.35, 5.95, 36.86], [5.03, 6.79, 34.84], [4.19, 4.26, 34.83], [5.84, 5.09, 32.78], [3.37, 5.96, 32.76], [4.94, 6.73, 30.36], [4.21, 4.25, 30.75], [0.83, 6.78, 40.88], [6.71, 7.62, 40.89], [8.39, 0.06, 38.88], [7.55, 5.95, 38.91], [0.83, 6.79, 36.86], [6.71, 7.63, 36.86], [8.39, 0.06, 34.82], [7.55, 5.94, 34.82], [0.82, 6.81, 32.78], [6.69, 7.6, 32.78], [8.39, 0.04, 30.6], [7.47, 5.92, 30.89], [2.51, 3.42, 40.88], [8.39, 4.26, 40.89], [1.67, 5.1, 38.88], [0.83, 2.58, 38.91], [2.51, 3.42, 36.86], [8.39, 4.26, 36.86], [1.68, 5.11, 34.81], [0.82, 2.59, 34.82], [2.54, 3.43, 32.76], [8.4, 4.26, 32.78], [1.67, 5.22, 30.73], [0.92, 2.62, 30.83], [7.56, 1.74, 40.88], [5.03, 2.58, 40.89], [6.71, 3.42, 38.88], [5.87, 0.9, 38.91], [7.55, 1.74, 36.86], [5.03, 2.58, 36.86], [6.7, 3.42, 34.81], [5.88, 0.9, 34.82], [7.57, 1.71, 32.75], [5.01, 2.56, 32.76], [6.74, 3.32, 30.75], [5.83, 0.8, 30.81]], "relaxed_positions_A": [[2.11, 2.1, 7.11], [0.01, 0.01, 7.16], [0.0, 8.4, 9.94], [2.11, 2.1, 9.89], [2.1, 2.1, 13.04], [0.0, 0.0, 13.04], [0.0, 0.0, 16.02], [2.1, 2.1, 16.02], [2.1, 2.1, 18.99], [0.0, 0.0, 18.99], [0.0, 0.0, 21.96], [2.1, 2.1, 21.96], [2.17, 2.01, 24.78], [8.37, 0.01, 24.8], [2.21, 7.72, 28.05], [3.47, 1.84, 27.75], [2.11, 6.31, 7.11], [0.01, 4.21, 7.16], [0.0, 4.2, 9.94], [2.11, 6.3, 9.89], [2.1, 6.3, 13.04], [0.0, 4.2, 13.04], [0.0, 4.2, 16.02], [2.1, 6.3, 16.02], [2.1, 6.3, 18.99], [0.0, 4.2, 18.99], [0.0, 4.2, 21.96], [2.1, 6.3, 21.96], [2.18, 6.32, 24.79], [8.37, 4.2, 24.86], [1.67, 3.94, 27.77], [4.76, 6.62, 27.73], [6.31, 2.1, 7.11], [4.21, 0.01, 7.16], [4.21, 8.4, 9.94], [6.31, 2.1, 9.89], [6.3, 2.1, 13.04], [4.2, 0.0, 13.04], [4.2, 0.0, 16.02], [6.3, 2.1, 16.02], [6.3, 2.1, 18.99], [4.2, 0.0, 18.99], [4.2, 0.0, 21.96], [6.3, 2.1, 21.96], [6.38, 2.11, 24.81], [4.18, 8.4, 24.7], [6.06, 0.61, 28.0], [8.33, 2.16, 28.79], [6.31, 6.31, 7.11], [4.21, 4.21, 7.16], [4.21, 4.2, 9.94], [6.31, 6.3, 9.89], [6.3, 6.3, 13.04], [4.2, 4.2, 13.04], [4.2, 4.2, 16.02], [6.3, 6.3, 16.02], [6.3, 6.3, 18.99], [4.2, 4.2, 18.99], [4.2, 4.2, 21.96], [6.3, 6.3, 21.96], [6.34, 6.3, 24.85], [4.15, 4.22, 24.79], [5.33, 4.05, 28.08], [8.22, 6.21, 28.8], [4.19, 0.06, 40.96], [1.66, 0.9, 40.96], [3.34, 1.74, 38.96], [2.5, 7.62, 38.99], [4.19, 0.06, 36.94], [1.66, 0.9, 36.94], [3.35, 1.74, 34.86], [2.5, 7.63, 34.88], [4.18, 0.06, 32.83], [1.68, 0.94, 32.81], [3.44, 1.79, 30.31], [2.54, 7.74, 30.85], [5.87, 5.1, 40.96], [3.34, 5.94, 40.96], [5.03, 6.78, 38.96], [4.18, 4.26, 38.99], [5.87, 5.1, 36.94], [3.34, 5.94, 36.94], [5.02, 6.78, 34.87], [4.19, 4.26, 34.89], [5.84, 5.08, 32.81], [3.36, 5.97, 32.77], [4.88, 6.73, 30.29], [4.21, 4.26, 30.78], [0.82, 6.78, 40.96], [6.71, 7.62, 40.96], [8.39, 0.06, 38.96], [7.55, 5.94, 38.99], [0.82, 6.78, 36.94], [6.71, 7.63, 36.94], [8.39, 0.06, 34.86], [7.55, 5.94, 34.88], [0.81, 6.81, 32.79], [6.68, 7.6, 32.82], [8.38, 0.05, 30.58], [7.42, 5.93, 30.91], [2.51, 3.42, 40.96], [8.39, 4.26, 40.96], [1.66, 5.1, 38.96], [0.82, 2.58, 38.99], [2.5, 3.42, 36.94], [8.39, 4.26, 36.94], [1.68, 5.11, 34.84], [0.82, 2.59, 34.88], [2.54, 3.44, 32.79], [8.4, 4.26, 32.8], [1.63, 5.24, 30.69], [0.95, 2.62, 30.81], [7.55, 1.74, 40.96], [5.03, 2.58, 40.96], [6.71, 3.42, 38.96], [5.87, 0.9, 38.99], [7.55, 1.74, 36.94], [5.03, 2.58, 36.94], [6.7, 3.42, 34.85], [5.87, 0.9, 34.89], [7.57, 1.71, 32.77], [5.02, 2.56, 32.79], [6.75, 3.29, 30.74], [5.82, 0.77, 30.83]], "largest_force_eV_per_A": 0.054}, "notes_on_the_results": {"warnings": ["Spin–orbit coupling may close or invert PbS's gap, so its edges may be out by a few tenths of an eV.", "The Fermi level has reached r²SCAN's own valence band, whose carriers hold it back, so the barriers are less sure. The edges are read just behind the relaxed atoms.", "The joined cell has rearranged, moving an atom of S in PbS by 2.7 Å, and another search could end elsewhere.", "The comparison with measurements had no search of the whole zone, and took every spin–orbit shift from r²SCAN, so it doesn't test how the edges of PbS are found here.", "Another pair of endings ties with the first, in this ranking or in the potential's alone, so its values could have come first."], "why_null": "Values of other_endings that aren't known to be sound are left out."}, "run_times": ["structure search with the learned potential PET-MAD and D3 (124 atoms): 368 s on 16 vCPUs (AMD EPYC).", "r²SCAN+rVV10 potentials and edges of a bulk crystal in our DFT code (2 atoms): 5 s on 16 vCPUs (AMD EPYC).", "HSE06 band edges of a bulk crystal in our DFT code (2 atoms): 8 s on 16 vCPUs (AMD EPYC).", "r²SCAN+rVV10 relaxation of a slab in our DFT code, 5 runs (60 to 124 atoms): 20 to 349 s each on 16 vCPUs (AMD EPYC).", "r²SCAN+rVV10 single point of a slab in our DFT code, 5 runs (60 to 124 atoms): 45 to 502 s each on 16 vCPUs (AMD EPYC, Intel Xeon).", "HSE06 band edges of PbS, at listed points and over the zone, in our DFT code (2 atoms): 9 s on 16 vCPUs (AMD EPYC).", "HSE06 band edges of PbS over the zone, without and with spin–orbit coupling, each started from r²SCAN, in our DFT code (2 atoms): 54 s on 16 vCPUs (Intel Xeon)."]}